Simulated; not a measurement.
{"property": "local vibrational modes of a defect", "host": "β-Si₃N₄", "formula": "Si3N4", "defect": "N on a site of Si", "symbol": "N_Si", "charge": "+2", "space_group_of_the_host": "P6_3/m", "series": ["Local modes of an atom on a site of Si in β-Si₃N₄", "Local modes of N_Si in β-Si₃N₄, by charge", "Local modes of N_Si(+2) across hosts"], "method": "Every value is calculated by DFT, and not measured, in the plane-wave PAW program VASP 6.6.1, and is in the meta-GGA r²SCAN unless it's under another method's name. The cell has 84 sites, on the lattice of r²SCAN in our DFT code, with one mean-value k-point, a cutoff of 500 eV and the PAW files N_GW_new and Si. Its charge has a uniform background, and its forces no correction for that. Each run began with a rough one in PBEsol, from neutral atoms, whose mismatch in charge can set off a BRMIX warning there. The form and spin that it starts from were the lowest at this charge in HSE06, in a search of many sites, shapes and spins in our DFT code, in which this charge is stable for some Fermi levels. That leaves out states whose carrier spreads into the host's bands. Such a search misses a lower form in about 4% of cases. r²SCAN relaxed that start, and moved the light atom (N#1) by ±0.02 Å along three axes. The other force constants began as the perfect supercell's in r²SCAN, with guessed springs for new bonds. Those that a local mode needs were then calculated, by further moves along it, until at least 95% of it lay along calculated moves. That analysis is by our own code. To compare methods, the screened hybrid HSE06 and the GGAs PBEsol and RPBE were each set to relax the defect in that cell, and to move it there along the highest of those modes, up to three (only the highest of a degenerate set), allowing for a small change in their shape. All keep that one lattice. Each method's own would change its values. There is no dispersion term, spin–orbit coupling, temperature or zero-point expansion of the lattice.", "lab_check": "For modes of heavier atoms, r²SCAN passed a check against 45 measured lines in semiconductors, with none in an oxide. It found no mode for one. Its harmonic values of the rest were 2.0% off on average and 9% at worst, and its changes between defects in one host were 8% off, with the right sign in 269 of the 270 that were over 3%. HSE06 was about 2% off, and PBEsol and RPBE 3 to 4% too low. Over both H and heavier atoms, 45 isotope shifts were 4.6% off. Most of the measured lines were read in abstracts, reviews and tables, and no mode in a gap of the host's bands was among them.", "known_error": "In 95 defects in oxides, nitrides and other crystals with wide gaps, a cell of about twice this size changed local modes by 0.5% on average and 2.6% at most, but for one that relaxed otherwise. A 2×2×2 k-mesh changed those of about 120 defects by 0.2% on average and 3% at most. Harder PAW files at 950 eV changed 115 defects' modes by 0.5% on average and 7% at most. Moving every atom changed three defects' by at most 0.2%. A mode near a band's edge can count as local in one cell and not in another, and one can be missed if it's weakly localised, above all in a gap, or if it lies mostly on a displaced neighbour. Under 1,000 cm⁻¹ HSE06's values, which come from its forces, are now and then rough. ", "definitions": "A local mode here lies outside the perfect crystal's phonon bands (over 1% above their top, or in a gap and 2.5% clear of them), and has at least 30% of its kinetic energy on the light atoms and their neighbours. The defect's other atoms may have modes of their own, which are given apart, and only where they were calculated and lie over 2% above the bands. The point group is that of the atoms within about 3 Å of the defect, to 0.05 Å. Modes that it makes degenerate are given as one, at their mean, since the cell's shape and its k-points can split them, and can lower the point group too. Wavenumbers are harmonic unless they're called anharmonic, and are for each element's commonest isotope. Whether a mode shows in infrared absorption or Raman scattering isn't calculated. A light atom's force constants and own wavenumbers are with every other atom held, along its three principal axes, and aren't lines of a spectrum. Its quartiles are those of the wavenumbers among which its kinetic energy along that axis is shared once all atoms move. Inside the host's bands these are rough, since they rest mostly on the perfect crystal's force constants, and are no sharp lines. A small v is a vacancy.", "notes": ["In the search this charge was not stable in r²SCAN, so it may not occur in equilibrium."], "structure_in_r²SCAN": {"shape": "One N lies 0.70 Å from a 4-fold site of Si, with 3 N at 1.35 to 1.37 Å.", "point_group": "Cs", "atoms_Å": {"N#1": "0.000 0.000 0.000", "N#2": "-0.757 -1.116 -0.003", "N#3": "0.347 0.573 1.189", "N#4": "0.349 0.576 -1.188", "N#5": "0.614 0.588 4.259", "N#6": "1.997 3.010 1.437", "N#7": "0.604 0.627 -4.266", "N#8": "2.109 -1.457 0.004"}, "largest_force_left_eV/Å": 0.01}, "electrons_in_r²SCAN": {"net_spin_μB": 1, "moments_in_the_atoms'_spheres_μB": {"N#8": 0.56}, "least_gap_within_one_spin_at_the_k_point_eV": 1.27, "energies_of_other_net_spins_above_it_unrelaxed_eV": {"3 μB": 1.55}}, "top_of_the_host's_phonon_bands_in_r²SCAN": "1121 cm⁻¹, from the force constants of a perfect cell of 168 sites. Those lack the long-range field of the longest longitudinal optical waves, which may lie higher, or in a gap. Without that field a gap among the optical bands can also close, and a mode in it then isn't listed.", "local_modes": [{"r²SCAN_wavenumber_cm⁻¹": 1201, "degeneracy": 1, "lies": "7% above the host's phonon bands", "shares_of_its_kinetic_energy": {"N#1": 0.58, "N#2": 0.16, "N#3": 0.05, "N#4": 0.05}, "moves_for_a_longest_of_1": {"N#1": "0.47 0.88 0.01", "N#2": "-0.31 -0.42 0.00", "N#3": "-0.08 -0.28 0.00", "N#4": "-0.08 -0.27 -0.01", "N#8": "-0.04 -0.05 0.00"}, "changes_of_bonds_with_those_moves": {"N#1–N#2": 1.52, "N#1–N#3": -0.64, "N#1–N#4": -0.61}, "direction_of_N#1's_move": "89° from the c axis", "isotopes_in_r²SCAN": [{"change": "¹⁵N in place of ¹⁴N at N#1", "wavenumber_cm⁻¹": 1178, "shift_cm⁻¹": -22.9}, {"change": "¹⁵N in place of ¹⁴N at N#2", "wavenumber_cm⁻¹": 1195, "shift_cm⁻¹": -6.0}], "by_method_cm⁻¹": {"r²SCAN": 1201, "HSE06": 1260, "PBEsol": 1198, "RPBE": 1184}, "methods'_range_as_%_of_their_mean": 6.3}, {"r²SCAN_wavenumber_cm⁻¹": 1148, "degeneracy": 1, "lies": "2% above the host's phonon bands, but so near them that the longest longitudinal optical waves, which the cell lacks, may reach it", "shares_of_its_kinetic_energy": {"N#1": 0.51, "N#2": 0.08, "N#3": 0.07, "N#4": 0.07}, "moves_for_a_longest_of_1": {"N#1": "-0.01 -0.02 1.00", "N#2": "0.00 0.00 -0.39", "N#3": "-0.04 0.03 -0.37", "N#4": "0.04 -0.01 -0.37", "N#5": "0.00 0.02 0.07", "N#6": "0.06 0.08 -0.02", "N#7": "0.00 -0.01 0.07"}, "changes_of_bonds_with_those_moves": {"N#1–N#3": -1.18, "N#1–N#4": 1.21}, "direction_of_N#1's_move": "1° from the c axis", "isotopes_in_r²SCAN": [{"change": "¹⁵N in place of ¹⁴N at N#1", "no_value": "It then mixes with other modes, or no longer counts as local."}], "by_method_cm⁻¹": {"r²SCAN": 1148, "HSE06": 1195, "PBEsol": 1152, "RPBE": 1135}, "methods'_range_as_%_of_their_mean": 5.2}, {"r²SCAN_wavenumber_cm⁻¹": 828, "degeneracy": 1, "lies": "in the gap between the host's phonon bands, from 735 to 854 cm⁻¹", "motion": "It's mostly a motion of other atoms, with under a tenth of its kinetic energy on N#1.", "shares_of_its_kinetic_energy": {"N#2": 0.21, "N#4": 0.14, "N#3": 0.14, "N#6": 0.07, "N#7": 0.06, "N#1": 0.03}, "moves_for_a_longest_of_1": {"N#1": "-0.04 0.02 0.36", "N#2": "0.09 0.10 0.99", "N#3": "-0.27 -0.72 -0.28", "N#4": "0.26 0.53 -0.58", "N#5": "0.02 0.00 0.20", "N#6": "-0.10 -0.56 0.02", "N#7": "-0.03 0.04 0.55"}, "changes_of_bonds_with_those_moves": {"N#1–N#2": -0.14, "N#1–N#3": -0.92, "N#1–N#4": 1.11}, "isotopes_in_r²SCAN": [{"change": "¹⁵N in place of ¹⁴N at N#1", "wavenumber_cm⁻¹": 827, "shift_cm⁻¹": -0.8}], "by_method_cm⁻¹": {"r²SCAN": 828, "HSE06": 841, "PBEsol": 836, "RPBE": 831}, "methods'_range_as_%_of_their_mean": 1.5}, {"r²SCAN_wavenumber_cm⁻¹": 827, "degeneracy": 1, "lies": "in the gap between the host's phonon bands, from 735 to 854 cm⁻¹", "motion": "It's mostly a motion of other atoms, with under a tenth of its kinetic energy on N#1.", "shares_of_its_kinetic_energy": {"N#4": 0.21, "N#3": 0.2, "N#2": 0.08, "N#5": 0.08, "N#7": 0.05, "N#1": 0.02}, "moves_for_a_longest_of_1": {"N#1": "-0.30 0.04 -0.09", "N#2": "0.41 0.44 -0.19", "N#3": "0.06 -0.42 0.89", "N#4": "-0.03 -0.69 -0.72", "N#5": "-0.05 0.27 -0.56", "N#6": "0.08 0.24 0.02", "N#7": "-0.04 0.21 0.42", "N#8": "-0.06 0.05 0.00"}, "changes_of_bonds_with_those_moves": {"N#1–N#2": -0.73, "N#1–N#3": 0.76, "N#1–N#4": 0.31}, "isotopes_in_r²SCAN": [{"change": "¹⁵N in place of ¹⁴N at N#1", "wavenumber_cm⁻¹": 827, "shift_cm⁻¹": -0.6}]}], "light_atoms_in_r²SCAN": [{"atom": "N#1", "neighbours_Å": {"N#2": 1.348, "N#3": 1.365, "N#4": 1.366}, "principal_axes": [{"axis": "0.48 0.88 0.00", "force_constant_eV/Å²": 53.1, "own_wavenumber_cm⁻¹": 1016, "quartiles_cm⁻¹": [600, 1200, 1200]}, {"axis": "0.00 0.00 -1.00", "force_constant_eV/Å²": 47.5, "own_wavenumber_cm⁻¹": 960, "quartiles_cm⁻¹": [500, 1150, 1150]}, {"axis": "0.88 -0.48 0.00", "force_constant_eV/Å²": 13.8, "own_wavenumber_cm⁻¹": 518, "quartiles_cm⁻¹": [390, 540, 600]}]}], "bonds_by_method_Å": {"mean from N#1 to N#2, N#3 and N#4": {"r²SCAN": 1.36, "HSE06": 1.345, "PBEsol": 1.359, "RPBE": 1.367}}, "host_crystal": {"primitive_cell_Å": ["0.0000 0.0000 -2.9061", "3.8027 -6.5865 0.0000", "-7.6055 0.0000 0.0000"], "supercell_matrices": {"84 sites": [[2, 1, 0], [2, -1, -1], [-2, 0, -1]]}}, "run_times": ["r²SCAN relaxation, force constants and local modes, in VASP, in the small cell (84 atoms): 6,950 s on 16 vCPUs (Intel Xeon).", "HSE06 relaxation and displacements, in VASP, in the small cell (84 atoms): 1,956 s on 32 vCPUs (AMD EPYC).", "PBEsol relaxation and displacements, in VASP, in the small cell (84 atoms): 599 s on 16 vCPUs (AMD EPYC).", "RPBE relaxation and displacements, in VASP, in the small cell (84 atoms): 762 s on 16 vCPUs (AMD EPYC).", "r²SCAN single point at another spin, in VASP, in the small cell (84 atoms): 101 s on 16 vCPUs (Intel Xeon)."]}